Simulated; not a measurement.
{"material": "P6₃mc CdSe(10-10) on Pmn2₁ Te₂SO₇(010)", "family": "junctions of semiconductors and insulators", "design": {"substrate": "Te2SO7", "film": "CdSe", "fit": 1}, "method": "One abrupt interface between two stoichiometric slabs in vacuum, at 0 K, with the film strained to the substrate. Indices are on the axes of each space group's standard setting. Each crystal was relaxed beforehand in r²SCAN+rVV10 in VASP. The learned potential PET-MAD ranked its faces and endings, and with D3 chose the arrangement, and but for magnetic metals and some other magnets set the film's thinning and inner displacements and each slab's far face, which DFT holds as they are. r²SCAN+rVV10 in our DFT code (PAW, 480 eV, dipole correction) relaxed up to 6 Å on each side of the interface, and the same atoms of each slab alone, for up to three pairs of endings. The values are those of the pair with the highest work of separation less the cost of its two cuts, which is the potential's less what the bare slabs gain in DFT. Band edges are those of the unstrained bulk crystals in HSE06, plus any spin–orbit shift from r²SCAN in VASP, lined up by the atoms' potentials in each slab's middle, and followed to the interface along any field there.", "check_against_measurements": {"summary": "The valence offsets were compared with published measurements on 103 pairs, whatever face was measured, and the conduction offsets on 40, many of them derived from measured gaps. They were 0.91 and 0.93 eV off (root mean square). Half of the valence offsets were within 0.38 eV, but 19 missed by over 1 eV, and the worst by 3.9 eV. Sorted afterwards, those with a face that is said to be made neutral by a partly filled plane, or with a warning of a field, did no better than predicting no change, and those with a gap of over 6 eV were about 1.2 eV off. The work and the dipole are unchecked. About a fifth of the library was added after this comparison: most of its magnets, ordered alloys and semimetals, every crystal of over 24 atoms, and those with Pr, Nd or a noble gas.", "properties": {"valence offset": {"bar": "missed, with a mean error in a change of 0.92 eV, against a bar of 0.35 and 1.76 for predicting no change", "least_change_taken_as_resolved": "0.95 eV"}, "conduction offset": {"bar": "missed, with a mean error in a change of 0.70 eV, against a bar of 0.35 and 1.42 for predicting no change", "least_change_taken_as_resolved": "0.95 eV"}}}, "warnings": ["Nothing tests how far the two crystals would react in time, or whether this interface could be grown. Other faces, endings or oxygen contents can give very different values."], "substrate": {"formula": "Te2SO7", "space_group": "Pmn2_1", "lattice_lengths_A": [8.824, 6.931, 4.598], "face": "(010)", "cells_in_the_ending": 1, "outer_planes_before_relaxing": "O, SO₂ at 1.5 Å, O at 2.4 Å", "on_the_relaxed_bare_face": "each element's outermost atom lies at a depth of 0.0 Å for O, 1.3 Å for S and 3.2 Å for Te", "hse06_gap_eV": 4.83, "r2scan_rvv10_gap_without_spin_orbit_coupling_eV": 4.11, "spin_orbit_coupling_included": true, "bare_ionisation_energy_eV": 9.13, "bare_electron_affinity_eV": 4.3}, "film": {"formula": "CdSe", "space_group": "P6_3mc", "lattice_lengths_A": [4.328, 4.328, 7.049], "face": "(10-10)", "cells_in_the_ending": 1, "outer_planes_before_relaxing": "CdSe, CdSe at 1.2 Å", "on_the_relaxed_bare_face": "each element's outermost atom lies at a depth of 0.0 Å for Se and 0.8 Å for Cd", "note": "The lattice lengths are the unstrained crystal's, and the bare levels the strained film's.", "hse06_gap_eV": 1.46, "r2scan_rvv10_gap_without_spin_orbit_coupling_eV": 1.08, "spin_orbit_coupling_included": true, "bare_ionisation_energy_eV": 6.21, "bare_electron_affinity_eV": 4.75}, "fit": "4 cells of CdSe(10-10) on 3 of Te₂SO₇(010), with [1-210] along [100], in 121.7 Å² and 276 atoms; the film is strained by +1.9% and −2.1% in the plane and +0.0% along its normal", "values": {"valence_offset_eV": 3.12, "conduction_offset_eV": -0.25, "work_of_separation_J_per_m2": 0.13, "shortest_distance_across_A": 3.13, "interface_dipole_eV": 0.2, "alignment": "straddling (type I), with the lower conduction edge in CdSe and the higher valence edge in CdSe"}, "standard_errors": {}, "definitions": {"valence_offset_eV": "The film's valence edge less the substrate's.", "conduction_offset_eV": "The film's conduction edge less the substrate's.", "work_of_separation_J_per_m2": "The energy to part the interface into two relaxed slabs, with the film still strained.", "shortest_distance_across_A": "The shortest distance between an atom of the substrate and one of the film.", "interface_dipole_eV": "How far joining raises the film's levels against the substrate's, from where a common vacuum level puts them."}, "search": ["the learned potential PET-MAD, with D3's dispersion, relaxed 32 placings, and has a work of separation of 0.19 J/m² for this one", "Te₂SO₇ ends, before relaxing and in one cell of its face, in O, SO₂ at 1.5 Å, O at 2.4 Å", "CdSe ends, before relaxing and in one cell of its face, in CdSe, CdSe at 1.2 Å"], "other_endings": [], "bonding": "shortest distance across 3.13 Å (Cd–O, the film's atom first); contacts within 1.17 times their covalent radii and 0.7 Å of both atoms' shortest: none", "structure": {"cell_A": [[0.0, 8.824, 0.0], [-13.794, 0.0, 0.0], [0.0, 0.0, 60.48]], "symbols": "O S O O O Te Te O O O O O O Te Te O O O O S S O O O O Te Te O O O O O O Te Te O O O O S S O O O O Te Te O O O O O O Te Te O O O S O O S O O O Te Te O O O O O O Te Te O O O O S S O O O O Te Te O O O O O O Te Te O O O O S S O O O O Te Te O O O O O O Te Te O O O S O O S O O O Te Te O O O O O O Te Te O O O O S S O O O O Te Te O O O O O O Te Te O O O O S S O O O O Te Te O O O O O O Te Te O O O S O Cd Se Cd Se Cd Se Cd Se Cd Se Cd Se Cd Se Cd Se Cd Se Cd Se Cd Se Cd Se Cd Se Cd Se Cd Se Cd Se Cd Se Cd Se Cd Se Cd Se Cd Se Cd Se Cd Se Cd Se Cd Se Cd Se Cd Se Cd Se Cd Se Cd Se Cd Se Cd Se Cd Se Cd Se Cd Se Cd Se Cd Se Cd Se Cd Se Cd Se Cd Se Cd Se Cd Se Cd Se Cd Se Cd Se Cd Se Cd Se", "substrate_atoms": 180, "positions_from_the_learned_potential_A": [[-8.88, 4.42, 7.7], [-4.87, 4.42, 8.99], [-5.73, 3.19, 9.21], [-5.73, 5.64, 9.21], [-8.47, 4.41, 10.12], [-6.89, 2.67, 10.98], [-6.9, 6.15, 10.98], [-5.22, 1.97, 11.59], [-5.23, 6.86, 11.6], [-6.38, 4.41, 11.64], [-8.68, 8.82, 12.93], [-7.51, 2.4, 12.9], [-7.52, 6.41, 12.9], [-4.6, 1.78, 13.5], [-4.61, 7.05, 13.51], [-9.06, 4.41, 14.5], [-6.17, 0.0, 14.63], [-8.09, 1.22, 15.42], [-8.09, 7.6, 15.42], [-7.26, 0.0, 15.63], [-4.96, 4.41, 15.87], [-5.79, 3.19, 16.08], [-5.79, 5.63, 16.08], [-8.47, 4.41, 16.87], [-6.76, 0.0, 17.0], [-6.91, 2.64, 17.98], [-6.91, 6.18, 17.98], [-5.19, 2.09, 18.56], [-5.19, 6.73, 18.56], [-6.48, 4.41, 18.58], [-8.78, 0.0, 19.85], [-7.49, 2.32, 19.87], [-7.49, 6.5, 19.87], [-4.62, 1.77, 20.45], [-4.62, 7.06, 20.45], [-9.06, 4.41, 21.43], [-6.17, 0.0, 21.56], [-8.09, 1.22, 22.35], [-8.09, 7.6, 22.35], [-7.26, 0.0, 22.56], [-4.96, 4.41, 22.8], [-5.79, 3.19, 23.01], [-5.79, 5.63, 23.01], [-8.47, 4.41, 23.8], [-6.76, 0.0, 23.93], [-6.9, 2.64, 24.91], [-6.91, 6.19, 24.89], [-5.2, 2.02, 25.54], [-5.21, 6.82, 25.5], [-6.37, 4.42, 25.48], [-8.61, 0.02, 26.76], [-7.52, 2.46, 26.82], [-7.52, 6.39, 26.82], [-4.59, 1.74, 27.44], [-4.63, 7.05, 27.42], [-6.18, 0.02, 28.46], [-8.12, 1.25, 29.23], [-8.1, 7.63, 29.25], [-7.26, 0.04, 29.49], [-6.78, 0.07, 30.83], [-4.28, 4.42, 7.7], [-0.27, 4.42, 8.99], [-1.14, 3.19, 9.21], [-1.13, 5.64, 9.21], [-3.87, 4.41, 10.12], [-2.29, 2.67, 10.98], [-2.3, 6.15, 10.98], [-0.62, 1.97, 11.59], [-0.63, 6.86, 11.6], [-1.78, 4.41, 11.64], [-4.08, 8.82, 12.93], [-2.91, 2.4, 12.9], [-2.92, 6.41, 12.9], [-0.0, 1.78, 13.5], [-0.01, 7.05, 13.51], [-4.46, 4.41, 14.5], [-1.58, 0.0, 14.63], [-3.5, 1.22, 15.42], [-3.5, 7.6, 15.42], [-2.66, 0.0, 15.63], [-0.36, 4.41, 15.87], [-1.2, 3.19, 16.08], [-1.2, 5.63, 16.08], [-3.88, 4.41, 16.87], [-2.16, 0.0, 17.0], [-2.32, 2.64, 17.98], [-2.32, 6.18, 17.98], [-0.6, 2.09, 18.56], [-0.6, 6.73, 18.56], [-1.88, 4.41, 18.58], [-4.18, 0.0, 19.85], [-2.9, 2.32, 19.87], [-2.9, 6.5, 19.87], [-0.02, 1.77, 20.45], [-0.02, 7.06, 20.45], [-4.46, 4.41, 21.43], [-1.58, 0.0, 21.56], [-3.5, 1.22, 22.35], [-3.5, 7.6, 22.35], [-2.66, 0.0, 22.56], [-0.36, 4.41, 22.8], [-1.2, 3.19, 23.01], [-1.2, 5.63, 23.01], [-3.88, 4.41, 23.8], [-2.17, 0.0, 23.94], [-2.31, 2.62, 24.89], [-2.32, 6.17, 24.9], [-0.62, 2.01, 25.49], [-0.63, 6.79, 25.53], [-1.8, 4.4, 25.49], [-4.11, 8.81, 26.81], [-2.91, 2.39, 26.84], [-2.96, 6.36, 26.83], [-0.0, 1.74, 27.4], [-13.79, 7.06, 27.43], [-1.55, 8.77, 28.43], [-3.44, 1.16, 29.29], [-3.47, 7.53, 29.23], [-2.61, 8.75, 29.48], [-2.07, 8.68, 30.81], [-13.47, 4.42, 7.7], [-9.47, 4.42, 8.99], [-10.33, 3.19, 9.21], [-10.33, 5.64, 9.21], [-13.06, 4.41, 10.12], [-11.49, 2.67, 10.98], [-11.5, 6.15, 10.98], [-9.82, 1.97, 11.59], [-9.83, 6.86, 11.6], [-10.98, 4.41, 11.64], [-13.28, 8.82, 12.93], [-12.11, 2.4, 12.9], [-12.12, 6.41, 12.9], [-9.2, 1.78, 13.5], [-9.2, 7.05, 13.51], [-13.66, 4.41, 14.5], [-10.77, 0.0, 14.63], [-12.69, 1.22, 15.42], [-12.69, 7.6, 15.42], [-11.86, 0.0, 15.63], [-9.56, 4.41, 15.87], [-10.39, 3.19, 16.08], [-10.39, 5.63, 16.08], [-13.07, 4.41, 16.87], [-11.36, 0.0, 17.0], [-11.51, 2.64, 17.98], [-11.51, 6.18, 17.98], [-9.79, 2.09, 18.56], [-9.79, 6.73, 18.56], [-11.08, 4.41, 18.58], [-13.38, 0.0, 19.85], [-12.09, 2.32, 19.87], [-12.09, 6.5, 19.87], [-9.21, 1.77, 20.45], [-9.21, 7.06, 20.45], [-13.66, 4.41, 21.43], [-10.77, 0.0, 21.56], [-12.69, 1.22, 22.35], [-12.69, 7.6, 22.35], [-11.86, 0.0, 22.56], [-9.56, 4.41, 22.8], [-10.39, 3.19, 23.01], [-10.39, 5.63, 23.01], [-13.07, 4.41, 23.8], [-11.36, 0.0, 23.93], [-11.5, 2.64, 24.87], [-11.5, 6.18, 24.89], [-9.81, 1.99, 25.48], [-9.81, 6.84, 25.49], [-10.97, 4.41, 25.47], [-13.33, 8.81, 26.75], [-12.14, 2.46, 26.8], [-12.13, 6.36, 26.82], [-9.21, 1.75, 27.4], [-9.2, 7.11, 27.4], [-10.82, 0.03, 28.05], [-12.59, 1.23, 29.18], [-12.55, 7.62, 29.2], [-11.69, 0.03, 29.29], [-10.91, 0.07, 30.48], [-13.0, 6.85, 51.95], [-1.58, 6.85, 52.78], [-2.15, 4.65, 51.45], [-4.85, 4.64, 51.34], [-12.54, 0.23, 48.8], [-1.39, 0.24, 48.87], [-2.15, 6.86, 47.62], [-4.8, 6.85, 47.63], [-12.5, 6.85, 45.11], [-1.35, 6.86, 45.1], [-2.15, 4.65, 43.87], [-4.8, 4.64, 43.89], [-12.5, 0.23, 41.37], [-1.35, 0.24, 41.35], [-2.15, 6.86, 40.13], [-4.8, 6.85, 40.14], [-12.5, 6.85, 37.62], [-1.35, 6.86, 37.61], [-2.16, 4.66, 36.36], [-4.81, 4.64, 36.42], [-12.42, 0.22, 33.75], [-1.31, 0.28, 34.02], [-2.51, 7.04, 33.0], [-4.96, 6.78, 32.48], [-6.1, 6.85, 51.95], [-8.48, 6.85, 52.78], [-9.04, 4.65, 51.45], [-11.75, 4.64, 51.34], [-5.65, 0.23, 48.8], [-8.29, 0.24, 48.87], [-9.05, 6.86, 47.62], [-11.69, 6.85, 47.63], [-5.6, 6.85, 45.11], [-8.25, 6.86, 45.1], [-9.05, 4.65, 43.87], [-11.69, 4.64, 43.89], [-5.6, 0.23, 41.37], [-8.25, 0.24, 41.35], [-9.05, 6.86, 40.13], [-11.69, 6.85, 40.14], [-5.6, 6.85, 37.62], [-8.25, 6.86, 37.61], [-9.05, 4.65, 36.37], [-11.69, 4.64, 36.44], [-5.57, 0.21, 33.64], [-8.26, 0.23, 33.93], [-9.48, 6.86, 33.2], [-11.92, 6.77, 32.59], [-13.0, 2.44, 51.95], [-1.58, 2.44, 52.78], [-2.15, 0.23, 51.45], [-4.85, 0.23, 51.34], [-12.54, 4.64, 48.8], [-1.39, 4.65, 48.87], [-2.15, 2.44, 47.62], [-4.8, 2.44, 47.63], [-12.5, 2.44, 45.11], [-1.35, 2.44, 45.1], [-2.15, 0.24, 43.87], [-4.8, 0.23, 43.89], [-12.5, 4.64, 41.37], [-1.35, 4.65, 41.35], [-2.15, 2.44, 40.13], [-4.8, 2.44, 40.14], [-12.5, 2.44, 37.62], [-1.35, 2.44, 37.61], [-2.26, 0.23, 36.47], [-4.88, 0.23, 36.34], [-12.53, 4.6, 33.9], [-1.42, 4.72, 33.83], [-2.54, 2.42, 33.2], [-4.95, 2.45, 32.46], [-6.1, 2.44, 51.95], [-8.48, 2.44, 52.78], [-9.04, 0.23, 51.45], [-11.75, 0.23, 51.34], [-5.65, 4.64, 48.8], [-8.29, 4.65, 48.87], [-9.05, 2.44, 47.62], [-11.69, 2.44, 47.63], [-5.6, 2.44, 45.11], [-8.25, 2.44, 45.1], [-9.05, 0.24, 43.87], [-11.69, 0.23, 43.89], [-5.6, 4.64, 41.37], [-8.25, 4.65, 41.35], [-9.05, 2.44, 40.13], [-11.69, 2.44, 40.14], [-5.6, 2.44, 37.62], [-8.25, 2.44, 37.61], [-9.09, 0.24, 36.42], [-11.73, 0.23, 36.39], [-5.5, 4.61, 33.83], [-8.24, 4.64, 33.86], [-9.48, 2.41, 33.19], [-11.9, 2.47, 32.53]], "relaxed_positions_A": [[-8.88, 4.42, 7.7], [-4.87, 4.42, 8.99], [-5.73, 3.19, 9.21], [-5.73, 5.64, 9.21], [-8.47, 4.41, 10.12], [-6.89, 2.67, 10.98], [-6.9, 6.15, 10.98], [-5.22, 1.97, 11.59], [-5.23, 6.86, 11.6], [-6.38, 4.41, 11.64], [-8.68, 8.82, 12.93], [-7.51, 2.4, 12.9], [-7.52, 6.41, 12.9], [-4.6, 1.78, 13.5], [-4.61, 7.05, 13.51], [-9.06, 4.41, 14.5], [-6.17, 0.0, 14.63], [-8.09, 1.22, 15.42], [-8.09, 7.6, 15.42], [-7.26, 0.0, 15.63], [-4.96, 4.41, 15.87], [-5.79, 3.19, 16.08], [-5.79, 5.63, 16.08], [-8.47, 4.41, 16.87], [-6.76, 0.0, 17.0], [-6.91, 2.64, 17.98], [-6.91, 6.18, 17.98], [-5.19, 2.09, 18.56], [-5.19, 6.73, 18.56], [-6.48, 4.41, 18.58], [-8.78, 0.0, 19.85], [-7.49, 2.32, 19.87], [-7.49, 6.5, 19.87], [-4.62, 1.77, 20.45], [-4.62, 7.06, 20.45], [-9.06, 4.41, 21.43], [-6.17, 0.0, 21.56], [-8.09, 1.22, 22.35], [-8.09, 7.6, 22.35], [-7.26, 0.0, 22.56], [-4.96, 4.41, 22.8], [-5.79, 3.19, 23.01], [-5.79, 5.63, 23.01], [-8.47, 4.41, 23.8], [-6.76, -0.0, 23.93], [-6.91, 2.65, 24.93], [-6.91, 6.19, 24.91], [-5.22, 2.03, 25.55], [-5.22, 6.81, 25.53], [-6.4, 4.42, 25.49], [-8.63, 0.02, 26.74], [-7.54, 2.47, 26.82], [-7.52, 6.41, 26.82], [-4.61, 1.73, 27.45], [-4.62, 7.08, 27.44], [-6.17, 0.01, 28.37], [-8.08, 1.25, 29.19], [-8.07, 7.63, 29.21], [-7.22, 0.03, 29.45], [-6.7, 0.05, 30.76], [-4.28, 4.42, 7.7], [-0.27, 4.42, 8.99], [-1.14, 3.19, 9.21], [-1.13, 5.64, 9.21], [-3.87, 4.41, 10.12], [-2.29, 2.67, 10.98], [-2.3, 6.15, 10.98], [-0.62, 1.97, 11.59], [-0.63, 6.86, 11.6], [-1.78, 4.41, 11.64], [-4.08, 8.82, 12.93], [-2.91, 2.4, 12.9], [-2.92, 6.41, 12.9], [-0.0, 1.78, 13.5], [-0.01, 7.05, 13.51], [-4.46, 4.41, 14.5], [-1.58, 0.0, 14.63], [-3.5, 1.22, 15.42], [-3.5, 7.6, 15.42], [-2.66, 0.0, 15.63], [-0.36, 4.41, 15.87], [-1.2, 3.19, 16.08], [-1.2, 5.63, 16.08], [-3.88, 4.41, 16.87], [-2.16, 0.0, 17.0], [-2.32, 2.64, 17.98], [-2.32, 6.18, 17.98], [-0.6, 2.09, 18.56], [-0.6, 6.73, 18.56], [-1.88, 4.41, 18.58], [-4.18, 0.0, 19.85], [-2.9, 2.32, 19.87], [-2.9, 6.5, 19.87], [-0.02, 1.77, 20.45], [-0.02, 7.06, 20.45], [-4.46, 4.41, 21.43], [-1.58, 0.0, 21.56], [-3.5, 1.22, 22.35], [-3.5, 7.6, 22.35], [-2.66, 0.0, 22.56], [-0.36, 4.41, 22.8], [-1.2, 3.19, 23.01], [-1.2, 5.63, 23.01], [-3.88, 4.41, 23.8], [-2.16, 0.0, 23.93], [-2.33, 2.64, 24.92], [-2.33, 6.18, 24.93], [-0.64, 2.02, 25.52], [-0.64, 6.79, 25.54], [-1.83, 4.41, 25.51], [-4.13, 8.82, 26.79], [-2.94, 2.41, 26.83], [-2.95, 6.38, 26.83], [-0.01, 1.74, 27.41], [-13.78, 7.09, 27.43], [-1.56, 8.81, 28.31], [-3.42, 1.2, 29.22], [-3.44, 7.58, 29.2], [-2.58, 8.79, 29.42], [-1.99, 8.77, 30.72], [-13.47, 4.42, 7.7], [-9.47, 4.42, 8.99], [-10.33, 3.19, 9.21], [-10.33, 5.64, 9.21], [-13.06, 4.41, 10.12], [-11.49, 2.67, 10.98], [-11.5, 6.15, 10.98], [-9.82, 1.97, 11.59], [-9.83, 6.86, 11.6], [-10.98, 4.41, 11.64], [-13.28, 8.82, 12.93], [-12.11, 2.4, 12.9], [-12.12, 6.41, 12.9], [-9.2, 1.78, 13.5], [-9.2, 7.05, 13.51], [-13.66, 4.41, 14.5], [-10.77, 0.0, 14.63], [-12.69, 1.22, 15.42], [-12.69, 7.6, 15.42], [-11.86, 0.0, 15.63], [-9.56, 4.41, 15.87], [-10.39, 3.19, 16.08], [-10.39, 5.63, 16.08], [-13.07, 4.41, 16.87], [-11.36, 0.0, 17.0], [-11.51, 2.64, 17.98], [-11.51, 6.18, 17.98], [-9.79, 2.09, 18.56], [-9.79, 6.73, 18.56], [-11.08, 4.41, 18.58], [-13.38, 0.0, 19.85], [-12.09, 2.32, 19.87], [-12.09, 6.5, 19.87], [-9.21, 1.77, 20.45], [-9.21, 7.06, 20.45], [-13.66, 4.41, 21.43], [-10.77, 0.0, 21.56], [-12.69, 1.22, 22.35], [-12.69, 7.6, 22.35], [-11.86, 0.0, 22.56], [-9.56, 4.41, 22.8], [-10.39, 3.19, 23.01], [-10.39, 5.63, 23.01], [-13.07, 4.41, 23.8], [-11.36, 0.0, 23.93], [-11.52, 2.65, 24.9], [-11.51, 6.19, 24.91], [-9.84, 2.0, 25.5], [-9.82, 6.83, 25.5], [-11.0, 4.42, 25.48], [-13.34, 8.83, 26.74], [-12.16, 2.47, 26.8], [-12.13, 6.39, 26.81], [-9.21, 1.74, 27.41], [-9.19, 7.13, 27.4], [-10.81, 0.03, 28.01], [-12.57, 1.24, 29.15], [-12.53, 7.63, 29.17], [-11.67, 0.04, 29.27], [-10.88, 0.07, 30.44], [-12.97, 6.81, 51.95], [-1.56, 6.81, 52.78], [-2.12, 4.6, 51.45], [-4.82, 4.6, 51.34], [-12.51, 0.19, 48.8], [-1.36, 0.19, 48.87], [-2.13, 6.81, 47.62], [-4.77, 6.81, 47.63], [-12.47, 6.81, 45.11], [-1.32, 6.81, 45.1], [-2.13, 4.61, 43.87], [-4.77, 4.6, 43.88], [-12.47, 0.19, 41.37], [-1.32, 0.19, 41.35], [-2.13, 6.81, 40.12], [-4.77, 6.81, 40.14], [-12.47, 6.81, 37.62], [-1.32, 6.81, 37.61], [-2.16, 4.61, 36.42], [-4.8, 4.6, 36.38], [-12.42, 0.18, 33.77], [-1.31, 0.21, 34.01], [-2.53, 6.89, 33.22], [-4.93, 6.74, 32.44], [-6.07, 6.81, 51.95], [-8.45, 6.81, 52.78], [-9.02, 4.6, 51.45], [-11.72, 4.6, 51.34], [-5.62, 0.19, 48.8], [-8.26, 0.19, 48.87], [-9.02, 6.81, 47.62], [-11.66, 6.81, 47.63], [-5.57, 6.81, 45.11], [-8.22, 6.81, 45.1], [-9.02, 4.61, 43.87], [-11.66, 4.6, 43.88], [-5.57, 0.19, 41.37], [-8.22, 0.19, 41.35], [-9.02, 6.81, 40.12], [-11.66, 6.81, 40.14], [-5.57, 6.81, 37.62], [-8.22, 6.81, 37.61], [-9.01, 4.61, 36.4], [-11.66, 4.6, 36.43], [-5.55, 0.16, 33.67], [-8.25, 0.18, 33.9], [-9.51, 6.81, 33.26], [-11.93, 6.73, 32.55], [-12.97, 2.39, 51.95], [-1.56, 2.4, 52.78], [-2.12, 0.19, 51.45], [-4.82, 0.19, 51.34], [-12.51, 4.6, 48.8], [-1.36, 4.61, 48.87], [-2.13, 2.4, 47.62], [-4.77, 2.4, 47.63], [-12.47, 2.39, 45.11], [-1.32, 2.4, 45.1], [-2.13, 0.19, 43.87], [-4.77, 0.19, 43.88], [-12.47, 4.6, 41.37], [-1.32, 4.61, 41.35], [-2.13, 2.4, 40.12], [-4.77, 2.4, 40.14], [-12.47, 2.39, 37.62], [-1.32, 2.4, 37.61], [-2.23, 0.19, 36.49], [-4.85, 0.19, 36.31], [-12.48, 4.56, 33.91], [-1.38, 4.61, 33.88], [-2.57, 2.35, 33.26], [-4.95, 2.41, 32.42], [-6.07, 2.39, 51.95], [-8.45, 2.4, 52.78], [-9.02, 0.19, 51.45], [-11.72, 0.19, 51.34], [-5.62, 4.6, 48.8], [-8.26, 4.61, 48.87], [-9.02, 2.4, 47.62], [-11.66, 2.4, 47.63], [-5.57, 2.39, 45.11], [-8.22, 2.4, 45.1], [-9.02, 0.19, 43.87], [-11.66, 0.19, 43.88], [-5.57, 4.6, 41.37], [-8.22, 4.61, 41.35], [-9.02, 2.4, 40.12], [-11.66, 2.4, 40.14], [-5.57, 2.39, 37.62], [-8.22, 2.4, 37.61], [-9.05, 0.19, 36.43], [-11.69, 0.19, 36.37], [-5.5, 4.58, 33.8], [-8.23, 4.6, 33.85], [-9.49, 2.38, 33.26], [-11.9, 2.42, 32.5]], "largest_force_eV_per_A": 0.117}, "run_times": ["structure search with the learned potential PET-MAD and D3 (276 atoms): 1,054 s on 16 vCPUs (AMD EPYC).", "r²SCAN+rVV10 potentials and edges of a bulk crystal in our DFT code, 2 runs (4 to 20 atoms): 6 to 8 s each on 16 vCPUs (AMD EPYC).", "HSE06 band edges of a bulk crystal in our DFT code, 2 runs (4 to 20 atoms): 12 to 26 s each on 16 vCPUs (Intel Xeon).", "r²SCAN+rVV10 relaxation of a slab in our DFT code, 5 runs (96 to 276 atoms): 104 to 6,010 s each on 16 vCPUs (Intel Xeon).", "r²SCAN+rVV10 single point of a slab in our DFT code (276 atoms): 900 s on 60 vCPUs (Intel Xeon).", "r²SCAN+rVV10 single point of a slab in our DFT code, 2 runs (96 to 180 atoms): 213 to 497 s each on 16 vCPUs (Intel Xeon)."]}